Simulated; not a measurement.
{"series": "Wet etching by water, helped by H₃PO₄, with 3 further water molecules: Si(OH)₂R–NHSiH₃", "what_changes": "the group R on the centre", "about": "These values are gathered from the members' own records, and the series may have further members that aren't given here. A pair of members is compared in the methods that have both. The methods disagree on it if two put it in opposite orders, each by more than any stated margin, and it's otherwise too close to tell if one is within that margin. Signs are counted likewise. A percentage is null where the mean size is within the margin. Agreement between methods doesn't show that they're right.", "quantities": [{"quantity": "the free-energy barrier at 25 °C, in kJ/mol, as the largest rise from the separate reactants, their complex or an intermediate", "methods_and_checks": ["Each cluster is a free molecule, whose name gives the bond that breaks after a dash, or as atoms 1 and 2 of its SMILES, and one step's rate isn't a film's etch rate. The functionals' values are def2-TZVPD single points by PySCF 2.15.1, in SMD water unless another continuum is named, on B3LYP-D4's structures, which a learned potential proposed, and with B3LYP-D4's vibrations. Any CCSD(T) is Psi4 1.11's DLPNO, with MP2's correction to the basis limit and ωB97M-V's solvation. The separate reactants are the cluster alone, and the etchant with its waters, each at 1 mol/L but for water, which is pure. Every method's barrier is along the path whose top is the lowest found by ωB97M-V, though it may start from a minimum beside that path, and every method's highest free energy is on that same path, which needn't be the lowest by the other methods. These calculations missed their check against measurements. ωB97M-V's barriers are 13 kJ/mol (17%) off on average for molecules in water, and order 49 of 53 clearly different pairs rightly, but its differences are about as far off as the measured ones are large. Against films' etch rates it's 27 kJ/mol (30%) off for Si, Ge and their compounds, and 44 (54%) too low for metals' oxides. It orders only 24 of 35 clear pairs of films rightly, and wrongly makes nitride faster than silica in dilute HF, and Ge slower than Si in H₂O₂.", "Water's own path also runs in such a bath, so a barrier above water's doesn't mean that this etchant slows the step."], "members": [{"member": "SiH(OH)₂–NHSiH₃", "note": "Associative.", "ωB97M-V": 46.2, "PBE0-D3(BJ)": 42.9, "r²SCAN-D4": 39.9, "LC-ωPBE-D3(BJ)": 45.2, "ωB97M-V in C-PCM": 46.1}, {"member": "Si(CH₃)(OH)₂–NHSiH₃", "note": "Associative.", "ωB97M-V": 44.4, "PBE0-D3(BJ)": 44.5, "r²SCAN-D4": 40.4, "LC-ωPBE-D3(BJ)": 44.9, "ωB97M-V in C-PCM": 48.7}, {"member": "Si(CH₂SiH₃)(OH)₂–NHSiH₃", "note": "Associative.", "ωB97M-V": 41.8, "PBE0-D3(BJ)": 43.8, "r²SCAN-D4": 38.7, "LC-ωPBE-D3(BJ)": 42.4, "ωB97M-V in C-PCM": 45.5}, {"member": "SiCl(OH)₂–NHSiH₃", "note": "Associative.", "ωB97M-V": 48.8, "PBE0-D3(BJ)": 45.0, "r²SCAN-D4": 42.0, "LC-ωPBE-D3(BJ)": 47.7, "ωB97M-V in C-PCM": 48.5}, {"member": "Si(OPO(OH)₂)(OH)₂–NHSiH₃", "note": "Associative.", "ωB97M-V": 16.8, "PBE0-D3(BJ)": 26.4, "r²SCAN-D4": 21.7, "LC-ωPBE-D3(BJ)": 20.9, "ωB97M-V in C-PCM": 23.6}, {"member": "Si(OSi(OH)₃)(OH)₂–NHSiH₃", "note": "Associative.", "ωB97M-V": 39.1, "PBE0-D3(BJ)": 35.5, "r²SCAN-D4": 30.7, "LC-ωPBE-D3(BJ)": 40.2, "ωB97M-V in C-PCM": 37.7}], "agreement": {"margin": 4.0, "all methods": {"on_each_member's_sign": {"agree": 6, "disagree": 0}, "on_each_pair's_order": {"agree": 8, "disagree": 0, "too_close_to_tell": 7}}, "PBE0-D3(BJ) against ωB97M-V": {"on_each_member's_sign": {"agree": 6, "disagree": 0}, "on_each_pair's_order": {"agree": 8, "disagree": 0, "too_close_to_tell": 7}, "mean_difference": 0.167, "mean_absolute_difference_as_percent_of_the_mean_size": 9.4, "mean_absolute_difference_in_changes_between_members_as_percent_of_their_mean_size": 47.4}, "r²SCAN-D4 against ωB97M-V": {"on_each_member's_sign": {"agree": 6, "disagree": 0}, "on_each_pair's_order": {"agree": 8, "disagree": 0, "too_close_to_tell": 7}, "mean_difference": -3.95, "mean_absolute_difference_as_percent_of_the_mean_size": 14.1, "mean_absolute_difference_in_changes_between_members_as_percent_of_their_mean_size": 43.4}, "LC-ωPBE-D3(BJ) against ωB97M-V": {"on_each_member's_sign": {"agree": 6, "disagree": 0}, "on_each_pair's_order": {"agree": 9, "disagree": 0, "too_close_to_tell": 6}, "mean_difference": 0.7, "mean_absolute_difference_as_percent_of_the_mean_size": 3.5, "mean_absolute_difference_in_changes_between_members_as_percent_of_their_mean_size": 17.6}, "ωB97M-V in C-PCM against ωB97M-V": {"on_each_member's_sign": {"agree": 6, "disagree": 0}, "on_each_pair's_order": {"agree": 8, "disagree": 0, "too_close_to_tell": 7}, "mean_difference": 2.17, "mean_absolute_difference_as_percent_of_the_mean_size": 7.0, "mean_absolute_difference_in_changes_between_members_as_percent_of_their_mean_size": 31.9}}}, {"quantity": "the path's highest free energy above the separate reactants at 25 °C, in kJ/mol", "methods_and_checks": ["Each cluster is a free molecule, whose name gives the bond that breaks after a dash, or as atoms 1 and 2 of its SMILES, and one step's rate isn't a film's etch rate. The functionals' values are def2-TZVPD single points by PySCF 2.15.1, in SMD water unless another continuum is named, on B3LYP-D4's structures, which a learned potential proposed, and with B3LYP-D4's vibrations. Any CCSD(T) is Psi4 1.11's DLPNO, with MP2's correction to the basis limit and ωB97M-V's solvation. The separate reactants are the cluster alone, and the etchant with its waters, each at 1 mol/L but for water, which is pure. Every method's barrier is along the path whose top is the lowest found by ωB97M-V, though it may start from a minimum beside that path, and every method's highest free energy is on that same path, which needn't be the lowest by the other methods. These calculations missed their check against measurements. ωB97M-V's barriers are 13 kJ/mol (17%) off on average for molecules in water, and order 49 of 53 clearly different pairs rightly, but its differences are about as far off as the measured ones are large. Against films' etch rates it's 27 kJ/mol (30%) off for Si, Ge and their compounds, and 44 (54%) too low for metals' oxides. It orders only 24 of 35 clear pairs of films rightly, and wrongly makes nitride faster than silica in dilute HF, and Ge slower than Si in H₂O₂.", "Water's own path also runs in such a bath, so a barrier above water's doesn't mean that this etchant slows the step."], "members": [{"member": "SiH(OH)₂–NHSiH₃", "ωB97M-V": 46.2, "PBE0-D3(BJ)": 42.9, "r²SCAN-D4": 39.9, "LC-ωPBE-D3(BJ)": 45.2, "ωB97M-V in C-PCM": 46.1}, {"member": "Si(CH₃)(OH)₂–NHSiH₃", "ωB97M-V": 44.4, "PBE0-D3(BJ)": 44.5, "r²SCAN-D4": 40.4, "LC-ωPBE-D3(BJ)": 44.9, "ωB97M-V in C-PCM": 48.7}, {"member": "Si(CH₂SiH₃)(OH)₂–NHSiH₃", "ωB97M-V": 41.8, "PBE0-D3(BJ)": 43.8, "r²SCAN-D4": 38.7, "LC-ωPBE-D3(BJ)": 42.4, "ωB97M-V in C-PCM": 45.5}, {"member": "SiCl(OH)₂–NHSiH₃", "ωB97M-V": 48.8, "PBE0-D3(BJ)": 45.0, "r²SCAN-D4": 42.0, "LC-ωPBE-D3(BJ)": 47.7, "ωB97M-V in C-PCM": 48.5}, {"member": "Si(OPO(OH)₂)(OH)₂–NHSiH₃", "ωB97M-V": 16.8, "PBE0-D3(BJ)": 9.1, "r²SCAN-D4": 5.8, "LC-ωPBE-D3(BJ)": 13.1, "ωB97M-V in C-PCM": 23.6}, {"member": "Si(OSi(OH)₃)(OH)₂–NHSiH₃", "ωB97M-V": 39.1, "PBE0-D3(BJ)": 35.5, "r²SCAN-D4": 30.7, "LC-ωPBE-D3(BJ)": 40.2, "ωB97M-V in C-PCM": 37.7}], "agreement": {"margin": 4.0, "all methods": {"on_each_member's_sign": {"agree": 6, "disagree": 0}, "on_each_pair's_order": {"agree": 8, "disagree": 0, "too_close_to_tell": 7}}, "PBE0-D3(BJ) against ωB97M-V": {"on_each_member's_sign": {"agree": 6, "disagree": 0}, "on_each_pair's_order": {"agree": 8, "disagree": 0, "too_close_to_tell": 7}, "mean_difference": -2.72, "mean_absolute_difference_as_percent_of_the_mean_size": 8.6, "mean_absolute_difference_in_changes_between_members_as_percent_of_their_mean_size": 32.9}, "r²SCAN-D4 against ωB97M-V": {"on_each_member's_sign": {"agree": 6, "disagree": 0}, "on_each_pair's_order": {"agree": 8, "disagree": 0, "too_close_to_tell": 7}, "mean_difference": -6.6, "mean_absolute_difference_as_percent_of_the_mean_size": 16.7, "mean_absolute_difference_in_changes_between_members_as_percent_of_their_mean_size": 28.9}, "LC-ωPBE-D3(BJ) against ωB97M-V": {"on_each_member's_sign": {"agree": 6, "disagree": 0}, "on_each_pair's_order": {"agree": 9, "disagree": 0, "too_close_to_tell": 6}, "mean_difference": -0.6, "mean_absolute_difference_as_percent_of_the_mean_size": 3.4, "mean_absolute_difference_in_changes_between_members_as_percent_of_their_mean_size": 16.6}, "ωB97M-V in C-PCM against ωB97M-V": {"on_each_member's_sign": {"agree": 6, "disagree": 0}, "on_each_pair's_order": {"agree": 8, "disagree": 0, "too_close_to_tell": 7}, "mean_difference": 2.17, "mean_absolute_difference_as_percent_of_the_mean_size": 7.0, "mean_absolute_difference_in_changes_between_members_as_percent_of_their_mean_size": 31.9}}}]}